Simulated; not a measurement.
{"property": "local vibrational modes of a defect", "host": "polar orthorhombic HfO₂", "formula": "HfO2", "defect": "Mg on a site of Hf paired with an interstitial H", "symbol": "Mg_Hf–H_i", "charge": "-1", "space_group_of_the_host": "Pca2_1", "series": ["Local modes of an interstitial H paired with another defect, in polar orthorhombic HfO₂", "Local modes of Mg_Hf–H_i in polar orthorhombic HfO₂, by charge", "Local modes of Mg_Hf–H_i(-1) across hosts"], "method": "Every value is calculated by DFT, and not measured, in the plane-wave PAW program VASP 6.6.1, and is in the meta-GGA r²SCAN unless it's under another method's name. The cell has 96 sites, on the lattice of r²SCAN in our DFT code, with one mean-value k-point, a cutoff of 500 eV and the PAW files H_GW, Hf_sv_GW, Mg and O_GW_new. Its charge has a uniform background, and its forces no correction for that. Each run began with a rough one in PBEsol, from neutral atoms, whose mismatch in charge can set off a BRMIX warning there. The form and spin that it starts from were the lowest at this charge in HSE06, in a search of many sites, shapes and spins in our DFT code, on an earlier build, in which this charge is stable for some Fermi levels. That leaves out states whose carrier spreads into the host's bands. Such a search misses a lower form in about 4% of cases. r²SCAN relaxed that start, and moved the light atom (H#1) by ±0.02 Å along three axes. The other force constants began as the perfect supercell's in r²SCAN, with guessed springs for new bonds. Those that a local mode needs were then calculated, by further moves along it, until at least 95% of it lay along calculated moves. That analysis is by our own code. To compare methods, the screened hybrid HSE06 and the GGAs PBEsol and RPBE were each set to relax the defect in that cell, and to move it there along the highest of those modes, up to three (only the highest of a degenerate set), allowing for a small change in their shape. All keep that one lattice. Each method's own would change its values. A stretch's anharmonic levels solve Schrödinger's equation on r²SCAN's curve along that mode alone. That leaves out its coupling to bends, rotation and the neighbours' own motion, which matters most for H between two atoms or in a strong hydrogen bond. There is no dispersion term, spin–orbit coupling, temperature or zero-point expansion of the lattice.", "lab_check": "For modes of H, r²SCAN passed a check against 43 measured lines, mostly stretches, in Si, Ge, III–V and II–VI compounds and oxides. Taking the anharmonic fundamental where one is given, it was 3.3% off on average and 12% at worst, and its changes between defects in one host were 15% off, with the right sign in all 61 that were over 3%. Ten of those stretches have only a harmonic value, which was 5% too high on average. With the same anharmonic shifts, HSE06 was about 4% off (mostly too high), PBEsol 6% (mostly too low) and RPBE 3%. Over both H and heavier atoms, 45 isotope shifts were 4.6% off. Most of the measured lines were read in abstracts, reviews and tables, and no mode in a gap of the host's bands was among them.", "known_error": "In 95 defects in oxides, nitrides and other crystals with wide gaps, a cell of about twice this size changed local modes by 0.5% on average and 2.6% at most, but for one that relaxed otherwise. A 2×2×2 k-mesh changed those of about 120 defects by 0.2% on average and 3% at most. Harder PAW files at 950 eV changed 115 defects' modes by 0.5% on average and 7% at most. Moving every atom changed three defects' by at most 0.2%. A mode near a band's edge can count as local in one cell and not in another, and one can be missed if it's weakly localised, above all in a gap, or if it lies mostly on a displaced neighbour. Under 1,000 cm⁻¹ HSE06's values, which come from its forces, are now and then rough. ", "definitions": "A local mode here lies outside the perfect crystal's phonon bands (over 1% above their top, or in a gap and 2.5% clear of them), and has at least 30% of its kinetic energy on the light atoms and their neighbours. The defect's other atoms may have modes of their own, which are given apart, and only where they were calculated and lie over 2% above the bands. The point group is that of the atoms within about 3 Å of the defect, to 0.05 Å. Modes that it makes degenerate are given as one, at their mean, since the cell's shape and its k-points can split them, and can lower the point group too. Wavenumbers are harmonic unless they're called anharmonic, and are for each element's commonest isotope. Whether a mode shows in infrared absorption or Raman scattering isn't calculated. A light atom's force constants and own wavenumbers are with every other atom held, along its three principal axes, and aren't lines of a spectrum. Its quartiles are those of the wavenumbers among which its kinetic energy along that axis is shared once all atoms move. Inside the host's bands these are rough, since they rest mostly on the perfect crystal's force constants, and are no sharp lines. A small v is a vacancy.", "structure_in_r²SCAN": {"shape": "One Mg lies on a 7-fold site of Hf, with 7 O at 2.06 to 2.39 Å and 1 H at 2.21 Å. One H lies between the sites, with 1 O at 0.97 Å. Those two atoms are 2.21 Å apart.", "point_group": "C1", "atoms_Å": {"H#1": "0.000 0.000 0.000", "O#2": "-0.805 -0.382 -0.382", "Hf#3": "-0.344 0.679 -2.340", "Mg#4": "0.047 -2.180 0.381", "O#5": "1.750 -1.027 -0.434"}, "largest_force_left_eV/Å": 0.005}, "electrons_in_r²SCAN": {"net_spin_μB": 0, "least_gap_within_one_spin_at_the_k_point_eV": 5.03, "energies_of_other_net_spins_above_it_unrelaxed_eV": {"2 μB": 5.05}}, "top_of_the_host's_phonon_bands_in_r²SCAN": "786 cm⁻¹, from the force constants of a perfect cell of 144 sites. Those lack the long-range field of the longest longitudinal optical waves, which may lie higher, or in a gap. Without that field a gap among the optical bands can also close, and a mode in it then isn't listed.", "local_modes": [{"r²SCAN_wavenumber_cm⁻¹": 3646, "degeneracy": 1, "lies": "364% above the host's phonon bands", "motion": "It mainly stretches O#2–H#1.", "shares_of_its_kinetic_energy": {"H#1": 0.94, "O#2": 0.06}, "moves_for_a_longest_of_1": {"H#1": "0.82 0.40 0.41", "O#2": "-0.05 -0.02 -0.02"}, "changes_of_bonds_with_those_moves": {"H#1–O#2": 1.06, "H#1–Hf#3": 0.39}, "isotopes_in_r²SCAN": [{"change": "D in place of H at H#1", "wavenumber_cm⁻¹": 2650, "shift_cm⁻¹": -995.6, "ratio_of_H's_to_D's": 1.376}, {"change": "¹⁸O in place of ¹⁶O at O#2", "wavenumber_cm⁻¹": 3635, "shift_cm⁻¹": -11.3}], "anharmonic_in_r²SCAN": {"fundamental_cm⁻¹": 3478, "change_from_the_harmonic_%": -4.6, "first_overtone_cm⁻¹": 6782, "fundamental_with_D_cm⁻¹": 2562, "ratio_of_H's_to_D's": 1.357, "change_in_O#2–H#1_in_Å_and_energy_in_eV": ["-0.251 2.923", "-0.126 0.502", "0.000 0.000", "0.126 0.276", "0.251 0.850", "0.377 1.497"]}, "by_method_cm⁻¹": {"r²SCAN": 3646, "HSE06": 3715, "PBEsol": 3451, "RPBE": 3563}, "methods'_range_as_%_of_their_mean": 7.4}, {"r²SCAN_wavenumber_cm⁻¹": 899, "degeneracy": 1, "lies": "14% above the host's phonon bands", "motion": "H#1 moves across its bond to O#2: a bend, or wag.", "shares_of_its_kinetic_energy": {"H#1": 0.92, "Mg#4": 0.02}, "moves_for_a_longest_of_1": {"H#1": "0.02 -0.73 0.68"}, "changes_of_bonds_with_those_moves": {"H#1–Hf#3": 0.86}, "isotopes_in_r²SCAN": [{"change": "D in place of H at H#1", "no_value": "It then mixes with other modes, or no longer counts as local."}], "by_method_cm⁻¹": {"r²SCAN": 899, "HSE06": 923, "PBEsol": 878, "RPBE": 865}, "methods'_range_as_%_of_their_mean": 6.4}], "light_atoms_in_r²SCAN": [{"atom": "H#1", "neighbours_Å": {"O#2": 0.97, "Hf#3": 2.461}, "angle_between_them_°": 68, "nearest_N_O_or_F_that_it_faces": "O#5, at 2.08 Å from it and 2.64 Å from O#2, with an angle of 115° at the H", "principal_axes": [{"axis": "-0.82 -0.40 -0.41", "force_constant_eV/Å²": 46.6, "own_wavenumber_cm⁻¹": 3544, "quartiles_cm⁻¹": [3650, 3650, 3650]}, {"axis": "0.01 -0.72 0.69", "force_constant_eV/Å²": 2.83, "own_wavenumber_cm⁻¹": 874, "quartiles_cm⁻¹": [900, 900, 900]}, {"axis": "-0.57 0.56 0.60", "force_constant_eV/Å²": 1.6, "own_wavenumber_cm⁻¹": 658, "quartiles_cm⁻¹": [660, 670, 720]}], "harmonic_zero_point_energy_saved_by_D_meV": 90}], "bonds_by_method_Å": {"H#1–O#2": {"r²SCAN": 0.97, "HSE06": 0.966, "PBEsol": 0.987, "RPBE": 0.976}, "H#1···O#5": {"r²SCAN": 2.075, "HSE06": 2.066, "PBEsol": 2.041, "RPBE": 2.094}}, "host_crystal": {"primitive_cell_Å": ["0.0000 5.0301 0.0000", "0.0000 0.0000 5.0588", "5.2461 0.0000 0.0000"], "supercell_matrices": {"96 sites": [[0, 0, 2], [1, 2, 0], [-2, 0, 1]]}}, "run_times": ["r²SCAN relaxation, force constants and local modes, in VASP, in the small cell (97 atoms): 3,452 s on 16 vCPUs (AMD EPYC).", "HSE06 relaxation and displacements, in VASP, in the small cell (97 atoms): 5,145 s on 32 vCPUs (AMD EPYC).", "PBEsol relaxation and displacements, in VASP, in the small cell (97 atoms): 1,171 s on 16 vCPUs (AMD EPYC).", "RPBE relaxation and displacements, in VASP, in the small cell (97 atoms): 1,021 s on 16 vCPUs (AMD EPYC).", "r²SCAN single point at another spin, in VASP, in the small cell (97 atoms): 859 s on 32 vCPUs (AMD EPYC)."]}